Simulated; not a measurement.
{"material": "Fd-3m YIr₂(100) on I-42m Cu₂ZnGeSe₄(001)", "family": "metals on semiconductors and insulators", "design": {"substrate": "Cu2ZnGeSe4", "film": "YIr2", "fit": 1}, "method": "One abrupt interface between two stoichiometric slabs in vacuum, at 0 K, with the film strained to the substrate. Indices are on the axes of each space group's standard setting. Each crystal was relaxed beforehand in r²SCAN+rVV10 in VASP. The learned potential PET-MAD ranked its faces and endings, and with D3 chose the arrangement, and but for magnetic metals and some other magnets set the film's thinning and inner displacements and each slab's far face, which DFT holds as they are. r²SCAN+rVV10 in our DFT code (PAW, 480 eV, dipole correction) relaxed up to 6 Å on each side of the interface, and the same atoms of each slab alone, for up to three pairs of endings. The values are those of the pair with the highest work of separation less the cost of its two cuts, which is the potential's less what the bare slabs gain in DFT. Band edges are those of the unstrained bulk crystals in HSE06, plus any spin–orbit shift from r²SCAN in VASP, lined up by the atoms' potentials in each slab's middle, and followed to the interface along any field there.", "check_against_measurements": {"summary": "The barriers were compared with published measurements on 249 pairs, whatever face was measured and with a pair's two barriers related by its measured gap, and were 0.45 eV off for electrons and 0.53 for holes (root mean square), with the largest misses on wide gaps. Their differences between two substrates under one metal beat predicting none, though for electrons only narrowly without the gaps of over 5 eV, but those between two metals on one substrate didn't: they were 0.44 eV off against 0.38, though 70% of those measured at 0.2 eV or more had the right sign. The works were compared with those of 62 pairs, mostly from liquid drops on ceramics or glass and then raised by 28% (the median by which the solid metals' calculated surface energies exceed their liquids' measured surface tensions), and were 0.76 J/m² too high on average, most of all on nitrides, SiC and diamond, and their differences were worse than predicting none (1.04 against 0.54 J/m²). The dipole is unchecked. Where two metals' barriers were calculated to differ by 0.65 eV or more, the measured difference was typically a third of that, so a ranking of metals is the calculation's, and may not hold in real contacts. The 25 electron barriers that were calculated at 0.6 eV or less, with 1.5 eV or more for holes, were 0.5 eV too low on average. About a fifth of the library was added after this comparison: most of its magnets, ordered alloys and semimetals, every crystal of over 24 atoms, and those with Pr, Nd or a noble gas. Eleven electron barriers with those metals, seven of them Cr's, were then 0.77 eV off, or 0.43 without Cr on BN, which was 2.2 eV too low. Three more were stopped unfinished.", "properties": {"electron barrier": {"bar": "missed, with an error in a change of substrate of 0.63 eV, against a bar of 0.40 and 1.31 for predicting no change", "least_change_taken_as_resolved": "0.65 eV"}, "hole barrier": {"bar": "missed, with an error in a change of substrate of 0.80 eV, against a bar of 0.40 and 1.71 for predicting no change", "least_change_taken_as_resolved": "0.8 eV"}}, "failed": {"a barrier's change between two metals on one substrate": "an error of 0.44 eV, against a bar of 0.40 and 0.38 for predicting no change", "work of separation": "an error in a change of 1.04 J/m², against a bar of 0.45 and 0.54 for predicting no change"}}, "warnings": ["Nothing tests how far the two crystals would react in time, or whether this interface could be grown. Other faces, endings or oxygen contents can give very different values."], "caution": "Some of these results are doubtful; see the notes after them.", "substrate": {"formula": "Cu2ZnGeSe4", "space_group": "I-42m", "lattice_lengths_A": [5.562, 5.562, 11.136], "face": "(001)", "cells_in_the_ending": 1, "outer_planes_before_relaxing": "Cu, Se₂ at 1.3 Å, ZnGe at 2.8 Å (the cut goes through a plane of Cu₂, and leaves it partly filled, with Cu)", "on_the_relaxed_bare_face": "each element's outermost atom lies at a depth of 0.0 Å for Cu, 0.2 Å for Se, 1.6 Å for Zn and 1.7 Å for Ge", "hse06_gap_eV": 0.8, "r2scan_rvv10_gap_without_spin_orbit_coupling_eV": 0.11, "spin_orbit_coupling_included": true, "bare_ionisation_energy_eV": 5.18, "bare_electron_affinity_eV": 4.38}, "film": {"formula": "YIr2", "space_group": "Fd-3m", "lattice_lengths_A": [7.514, 7.514, 7.514], "face": "(100)", "cells_in_the_ending": 1, "outer_planes_before_relaxing": "Y, Ir₂ at 0.9 Å, Y at 1.9 Å, Ir₂ at 2.8 Å", "on_the_relaxed_bare_face": "each element's outermost atom lies at a depth of 0.0 Å for Y and 0.9 Å for Ir", "note": "The lattice lengths are the unstrained crystal's, and the bare levels the strained film's.", "bare_work_function_eV": 3.15}, "fit": "1 cell of YIr₂(100) on 1 of Cu₂ZnGeSe₄(001), with [01-1] along [100], in 30.9 Å² and 53 atoms; the film is strained by +4.7% and +4.7% in the plane and −4.9% along its normal", "values": {"electron_barrier_eV": 0.11, "hole_barrier_eV": 0.68, "work_of_separation_J_per_m2": 2.27, "shortest_distance_across_A": 2.53, "interface_dipole_eV": -1.34}, "standard_errors": {"electron_barrier_eV": 0.2, "hole_barrier_eV": 0.2, "interface_dipole_eV": 0.2}, "definitions": {"electron_barrier_eV": "The substrate's conduction edge less the Fermi level.", "hole_barrier_eV": "The Fermi level less the substrate's valence edge.", "work_of_separation_J_per_m2": "The energy to part the interface into two relaxed slabs, with the film still strained.", "shortest_distance_across_A": "The shortest distance between an atom of the substrate and one of the film.", "interface_dipole_eV": "How far joining raises the film's levels against the substrate's, from where a common vacuum level puts them.", "standard_errors": "Rough allowances for tied endings, a field in a slab, charge in r²SCAN's bands or a semimetal's gap on the k-mesh. They aren't statistical, and leave out the method's own error."}, "search": ["the learned potential PET-MAD, with D3's dispersion, relaxed 48 placings of 3 pairs of endings, and has a work of separation of 2.56 J/m² for this one", "Cu₂ZnGeSe₄ ends, before relaxing and in one cell of its face, in Cu, Se₂ at 1.3 Å, ZnGe at 2.8 Å (the cut goes through a plane of Cu₂, and leaves it partly filled, with Cu)", "YIr₂ ends, before relaxing and in one cell of its face, in Y, Ir₂ at 0.9 Å, Y at 1.9 Å, Ir₂ at 2.8 Å"], "other_endings": ["in the same DFT with YIr₂ ending in Ir, Y at 0.9 Å, Ir₂ at 1.9 Å, Y at 2.8 Å (the cut goes through a plane of Ir₂, and leaves it partly filled, with Ir), which ranks 0.36 J/m² behind: electron barrier 0.21 eV, hole barrier 0.58 eV, dipole −0.81 eV and work of separation 2.13 J/m², with a bare work function of 3.78 eV for YIr₂ and Ir–Cu nearest across (its joined cell's furthest atom, of Cu, moved 0.46 Å; less sure, for charge in r²SCAN's own bands)", "in the same DFT with YIr₂ ending in Ir₂, Y at 0.9 Å, Ir₂ at 1.9 Å, Y at 2.8 Å, which ranks 0.37 J/m² behind: electron barrier 0.31 eV, hole barrier 0.48 eV, dipole +0.02 eV and work of separation 1.88 J/m², with a bare work function of 4.72 eV for YIr₂ and Ir–Se nearest across (its joined cell's furthest atom, of Cu, moved 1.20 Å; less sure, for charge in r²SCAN's own bands and a rearranged joined cell)"], "bonding": "shortest distance across 2.53 Å (Ir–Se, the film's atom first); contacts within 1.17 times their covalent radii and 0.7 Å of both atoms' shortest: Ir–Se 9.7 per nm² at 2.53–2.68 Å, Ir–Cu 6.5 per nm² at 2.61–2.68 Å, Y–Se 12.9 per nm² at 2.90–3.10 Å, Y–Cu 9.7 per nm² at 3.00–3.26 Å, Y–Ge 3.2 per nm² at 3.31 Å", "structure": {"cell_A": [[5.562, 0.0, 0.0], [0.0, 5.562, 0.0], [0.0, 0.0, 46.08]], "symbols": "Cu Se Se Zn Ge Se Se Cu Cu Se Se Zn Ge Se Se Cu Cu Se Se Zn Ge Se Se Cu Cu Se Se Zn Ge Se Se Cu Ir Ir Y Ir Ir Y Ir Ir Y Ir Ir Y Ir Ir Y Ir Ir Y Ir Ir Y", "substrate_atoms": 32, "positions_from_the_learned_potential_A": [[2.78, 0.02, 6.73], [1.17, 4.06, 6.92], [4.4, 1.51, 6.92], [2.78, 2.78, 8.33], [5.56, 5.56, 8.39], [4.18, 4.2, 9.83], [1.37, 1.36, 9.83], [5.56, 2.78, 11.17], [2.78, 5.56, 11.17], [4.14, 1.42, 12.51], [1.42, 4.14, 12.51], [5.56, 5.56, 13.95], [2.78, 2.78, 13.95], [1.42, 1.42, 15.39], [4.14, 4.14, 15.39], [2.78, 5.56, 16.74], [5.56, 2.78, 16.74], [1.36, 4.2, 18.08], [4.2, 1.36, 18.08], [2.78, 2.78, 19.52], [5.56, 5.56, 19.52], [4.2, 4.2, 20.96], [1.36, 1.36, 20.96], [0.01, 2.79, 22.35], [2.65, 5.45, 22.26], [4.06, 1.35, 23.55], [1.47, 4.09, 23.77], [0.1, 0.17, 24.89], [3.27, 2.93, 25.2], [1.32, 1.77, 26.33], [4.69, 5.28, 27.31], [4.73, 2.83, 27.23], [0.45, 4.09, 39.35], [3.49, 4.09, 39.34], [4.76, 1.32, 38.83], [1.97, 0.02, 37.87], [1.97, 2.6, 37.88], [4.76, 4.09, 36.91], [3.4, 1.31, 36.05], [0.54, 1.31, 36.05], [1.98, 4.09, 35.18], [4.75, 2.7, 34.23], [4.75, 5.48, 34.24], [1.97, 1.31, 33.34], [0.63, 4.08, 32.51], [3.32, 4.09, 32.49], [4.78, 1.28, 31.56], [1.95, 5.48, 30.62], [1.97, 2.77, 30.56], [4.76, 4.03, 29.92], [3.47, 1.36, 28.98], [0.68, 1.29, 28.77], [1.98, 4.17, 27.95]], "relaxed_positions_A": [[2.78, 0.02, 6.73], [1.17, 4.06, 6.92], [4.4, 1.51, 6.92], [2.78, 2.78, 8.33], [5.56, 5.56, 8.39], [4.18, 4.2, 9.83], [1.37, 1.36, 9.83], [5.56, 2.78, 11.17], [2.78, 5.56, 11.17], [4.14, 1.42, 12.51], [1.42, 4.14, 12.51], [5.56, 5.56, 13.95], [2.78, 2.78, 13.95], [1.42, 1.42, 15.39], [4.14, 4.14, 15.39], [2.78, 5.56, 16.74], [5.56, 2.78, 16.74], [1.36, 4.2, 18.08], [4.2, 1.36, 18.08], [2.78, 2.78, 19.52], [5.56, 5.56, 19.52], [4.2, 4.2, 20.96], [1.36, 1.36, 20.96], [-0.02, 2.75, 22.34], [2.66, 5.46, 22.25], [4.05, 1.33, 23.57], [1.46, 4.08, 23.72], [0.11, 0.15, 24.9], [3.25, 2.98, 25.18], [1.27, 1.83, 26.31], [4.73, 5.26, 27.35], [4.71, 2.81, 27.21], [0.49, 4.09, 39.37], [3.53, 4.09, 39.36], [4.8, 1.31, 38.85], [2.01, 0.02, 37.89], [2.01, 2.59, 37.9], [4.8, 4.09, 36.93], [3.43, 1.31, 36.07], [0.58, 1.31, 36.07], [2.02, 4.08, 35.2], [4.79, 2.7, 34.25], [4.79, 5.48, 34.26], [2.01, 1.31, 33.36], [0.69, 4.06, 32.53], [3.33, 4.08, 32.52], [4.81, 1.25, 31.6], [1.94, 5.51, 30.65], [2.0, 2.77, 30.59], [4.76, 4.01, 29.96], [3.57, 1.33, 29.03], [0.78, 1.33, 28.74], [2.0, 4.18, 28.0]], "largest_force_eV_per_A": 0.041}, "notes_on_the_results": {"known_limit": "Against measurements of liquid metals on crystals with a gap, this method's works of separation did worse than predicting no change. They are those of ideal, clean faces, and can be many times the measured ones, above all on diamond, SiC and nitrides. Our DFT code often warns that a k-mesh, which is shifted off Γ, lacks the crystal's symmetry. For 107 bulk crystals with that warning, the HSE06 gaps were within 0.1 eV of VASP's. Its effect on the slabs is untested. ", "warnings": ["Cu₂ZnGeSe₄'s bare levels, and so the dipole, are those of its partly filled plane, and may be far from a real surface's. So may the line-up, where the crystals hardly bond.", "The Fermi level has reached r²SCAN's own conduction band, whose carriers hold it back, so the barriers are less sure. The edges are read just behind the relaxed atoms.", "The joined cell has rearranged, moving an atom of Se in Cu₂ZnGeSe₄ by 1.5 Å, and another search could end elsewhere."]}, "run_times": ["structure search with the learned potential PET-MAD and D3 (53 atoms): 165 s on 16 vCPUs (AMD EPYC).", "r²SCAN+rVV10 potentials and edges of a bulk crystal in our DFT code (8 atoms): 9 s on 16 vCPUs (Intel Xeon).", "HSE06 band edges of a bulk crystal in our DFT code (8 atoms): 12 s on 16 vCPUs (AMD EPYC).", "r²SCAN+rVV10 relaxation of a slab in our DFT code, 7 runs (21 to 53 atoms): 35 to 315 s each on 16 vCPUs (AMD EPYC).", "r²SCAN+rVV10 single point of a slab in our DFT code, 7 runs (21 to 53 atoms): 27 to 137 s each on 16 vCPUs (AMD EPYC, Intel Xeon)."]}